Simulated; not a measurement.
{"film": "amorphous In–Ga–Zn oxide (In:Ga:Zn = 2:3:1)", "defect": "one added F", "series": "Added F atoms in amorphous In–Ga–Zn oxide (In:Ga:Zn = 2:3:1), from site to site", "method": "Plane-wave PAW DFT in our DFT code, at the one k-point (¼, ¼, ¼) and at the film's own fixed lattice. r²SCAN found the structures, with the middle of a smooth cutoff at 330 eV in the searches and then at 540 eV. HSE06, DD-PBE0 and HISS are single points at those structures, at 510 eV. DD-PBE0 has 1/ε∞ = 0.282 of exact exchange, by the film's calculated ε∞, and HISS is a double range-separated hybrid. An even number of electrons was relaxed without spin, and then tested for a lower magnetic state in r²SCAN, but not in the hybrids. \"HSE06, relaxed\" is no single point, but has each structure converged again in HSE06. At each charge DFT relaxed starting structures about the site. Where a first round of those gave a form of the wanted sort, with an even number of electrons, a learned potential proposed more. The lowest form of that sort was taken, which needn't be the lowest in the cell. Where hops were searched, it then settled, step by step, into any lower minimum that it reaches with its charge kept, either over less than 0.2 eV or, if that minimum is no hop away, by a way no higher than its lowest hop. The film wasn't annealed about it. Only the ion F⁻ was searched, between the film's atoms or in the place of an O that it pushes out. The first starts lay within about 3.5 Å of the chosen O, and were followed wherever they relaxed to. A hop moves the defect by over 1.5 Å, or changes which anions are bonded to each other. It keeps its charge all the way, and in r²SCAN has a barrier back of at least 0.15 eV. Ways on which the charge leaves for a band weren't aimed at, and don't count. A move of under 2.5 Å counts only if the ion both loses a metal and gains one. Changing places with an O was hardly searched. A hop may only cross the void that it's in, and leaving that can take several times as much, so the lowest doesn't show how mobile it is. A hop's barrier is r²SCAN's highest saddle over the start, with no zero-point energy or correction for images. Where it has several, those within 0.1 eV of that one were tested too, and some lower ones, as where its prefactor is large. Its rate adds the waiting time over any of them that lengthens the wait by a quarter or more in some method. An untested one may still be the slowest. A rate is along that one way, and counts no time in any minimum but the start. A hop's end may fall further. A single hop may be undone, so these aren't the activation energies of diffusion. Climbing-image nudged elastic bands (NEBs) ran towards the likeliest neighbouring minima. A saddle was sought at each hump, and any that converged was relaxed down both sides, until saddles, or NEBs with no hump, joined the two ends, or a few rounds had run. The lowest hops found are given, with each sort of end in turn. Rates are from harmonic transition-state theory with quantum modes and no thermal expansion, times Skodje and Truhlar's tunnelling factor for a parabolic barrier. A prefactor is one saddle's rate divided by exp(−barrier/kT), so it includes the zero-point energy, which the barrier leaves out. Every method's rate has r²SCAN's prefactor, in which any other mode within 15 cm⁻¹ of zero counts as 15. The modes are the whole cell's, at the lower cutoff. Structures and charges are r²SCAN's. A way that was still unjoined after a few rounds of NEBs was dropped, unless those put it under every joined hop, in which case more were run. In, Ga and Zn count as bonded to O, F or N within 2.65, 2.35 and 2.5 Å, and to Cl within 0.35 more. Two anions are bonded within 2.1 Å, or 2.3 with Cl. A metal's count of O leaves out an added O₂. Its bond to O is broken or made if it passes that length by 0.15 Å on both sides.", "film's_making": "The film is modelled by 8 cubic, periodic and stoichiometric cells of 174 atoms, with no surface and no hydrogen of their own. A learned potential cooled each from a melt, at 10 K/ps from 1,900 to 700 K, at no pressure. r²SCAN relaxed the cells to zero pressure, though a cube keeps a shear stress of about 1 GPa, and aged them: it put a vacancy (neutral, and +2) or a proton at each O, or a hydride beside each metal atom, relaxed, undid that and relaxed again, and kept any form that was over 0.04 eV lower with no O–O or metal–metal bond. A wider search can still find lower ones. A sputtered or ALD film isn't made so, and its structure may differ.", "known_errors": "At 14 sites of seven such defects in two compositions, r²SCAN's search was repeated with about twice the starts and paths. Two, of F and Cl in an O's place, found lower starts and hadn't ended. Of the others' 14 lowest barriers, eight stayed within 0.05 eV, and six fell, by 3 to 23%, so a lower hop is often missed. Converged again in cells four times as large, in r²SCAN at the lower cutoff, 13 barriers moved by 0.06 eV (root mean square; 4% of their mean), and one of them by about 20%. Another, which moves 26 atoms, didn't converge there. At the same structures, 94 r²SCAN barriers, none of them O₂'s, differed in VASP by 0.05 eV (root mean square; 4% of their mean), and the oxide ion's by 9%. Against the RPA at the same structures, 131 barriers of F, Cl, N₂ and the oxide ion differed by 8% in r²SCAN, 4% in HSE06, 5% in DD-PBE0 and 14% in HISS (root mean squares, over their mean of 1.3 eV). These defects' prefactors weren't tested, and nor was the harmonic approximation.", "lab_check": "We know of no measured barrier or rate that is surely this defect's, so these values are unchecked.", "cell": {"atoms": "In24 Ga36 Zn12 O102", "side_Å": 13.13, "film's_density_g/cm³": 5.81}, "site": "cell 6, site 72, an O that was chosen at random, apart from its cell's others", "charges": [{"charge": "−1", "start": {"it_is": "a fluoride ion", "its_anions": [{"atom": "F", "its_metals_(and_how_many_O_each_has)": "Zn at 1.99 Å (4 O), In at 2.22 Å (6 O)", "Bader_charge_e": -0.79}]}, "search": "21 relaxations at neighbouring places, 24 NEBs and 26 saddles, some of which may be the same", "hops": [{"hop": "F moves to another place", "its_move_Å": 3.07, "its_metals": {"kept": "none", "lost": "InZn", "gained": "InZn"}, "saddles_on_the_way": 1, "film's_change": {"furthest_move": "F by 3.07 Å", "move_over_0.5_Å": "1 F", "bonds_broken": "1 In–O and 1 Ga–O"}, "saddle": {"its_unstable_mode_moves_most": "F", "its_anions": [{"atom": "F", "its_metals_(and_how_many_O_each_has)": "Zn at 2.01 Å (4 O)", "Bader_charge_e": -0.81}], "atoms_within_3.5_Å_of_the_moving_F_xyz": "F 0.00 0.00 0.00; Zn 1.53 -1.05 0.78; O -0.04 -1.50 2.08; O 2.38 -0.44 -0.95; Zn -0.71 0.23 2.64; O 2.22 1.43 1.24; In 1.08 -0.39 -2.72; Ga 2.69 1.42 -0.63; O 1.39 2.70 -0.78; O 0.05 1.41 -2.90; In 0.81 2.98 1.20; O -0.78 2.16 2.62", "imaginary_wavenumber_cm⁻¹": 146}, "end": {"it_is": "a fluoride ion", "its_anions": [{"atom": "F", "its_metals_(and_how_many_O_each_has)": "Zn at 2.05 Å (3 O), In at 2.17 Å (4 O)", "Bader_charge_e": -0.79}]}, "end_over_the_start_eV": {"r²SCAN": -0.49, "HSE06": -0.59, "DD-PBE0": -0.61, "HISS": -0.7, "HSE06, relaxed": -0.59}, "barrier_eV": {"r²SCAN": 0.8, "HSE06": 0.76, "DD-PBE0": 0.76, "HISS": 0.78, "HSE06, relaxed": 0.75}, "barrier's_range_across_methods": {"eV": 0.04, "percent_of_their_mean": 6}, "zero-point_change_eV": -0.01, "rates": {"100 °C": {"prefactor_THz": 4.7, "log10_of_the_rate_per_second": {"r²SCAN": 1.9, "HSE06": 2.5, "DD-PBE0": 2.3, "HISS": 2.2, "HSE06, relaxed": 2.5}, "range_in_decades": 0.6}, "250 °C": {"prefactor_THz": 4.7, "log10_of_the_rate_per_second": {"r²SCAN": 5.0, "HSE06": 5.4, "DD-PBE0": 5.3, "HISS": 5.2, "HSE06, relaxed": 5.4}, "range_in_decades": 0.4}, "400 °C": {"prefactor_THz": 4.8, "log10_of_the_rate_per_second": {"r²SCAN": 6.7, "HSE06": 7.0, "DD-PBE0": 7.0, "HISS": 6.8, "HSE06, relaxed": 7.0}, "range_in_decades": 0.3}}}, {"hop": "F moves to another place", "its_move_Å": 4.21, "its_metals": {"kept": "none", "lost": "InZn", "gained": "InGa"}, "saddles_on_the_way": 2, "film's_change": {"furthest_move": "F by 4.21 Å", "move_over_0.5_Å": "1 F and 1 Zn", "bonds_broken": "2 In–O and 1 Ga–O", "bonds_made": "1 In–O, 1 Ga–O and 2 Zn–O"}, "saddle": {"its_unstable_mode_moves_most": "F", "its_anions": [{"atom": "F", "its_metals_(and_how_many_O_each_has)": "In at 2.05 Å (4 O)", "Bader_charge_e": -0.79}], "atoms_within_3.5_Å_of_the_moving_F_xyz": "F 0.00 0.00 0.00; In -0.85 0.19 1.86; O -0.17 -1.85 1.81; O -0.54 2.28 1.38; O -0.67 -2.55 -1.29; Ga -1.02 -2.82 0.49; Zn 1.20 -2.32 -1.57; O -2.87 0.19 1.40", "imaginary_wavenumber_cm⁻¹": 50}, "end": {"it_is": "a fluoride ion", "its_anions": [{"atom": "F", "its_metals_(and_how_many_O_each_has)": "Ga at 2.00 Å (4 O), In at 2.20 Å (4 O)", "Bader_charge_e": -0.78}]}, "end_over_the_start_eV": {"r²SCAN": 0.86, "HSE06": 0.86, "DD-PBE0": 0.87, "HISS": 0.93, "HSE06, relaxed": 0.85}, "barrier_eV": {"r²SCAN": 1.1, "HSE06": 0.92, "DD-PBE0": 0.92, "HISS": 0.9, "HSE06, relaxed": 0.92}, "barrier's_range_across_methods": {"eV": 0.19, "percent_of_their_mean": 20}, "zero-point_change_eV": 0.03, "other_saddles_that_slow_it": [{"over_r²SCAN's_highest_eV": {"r²SCAN": -0.06, "HSE06": -0.07, "DD-PBE0": -0.06, "HISS": -0.05}, "imaginary_wavenumber_cm⁻¹": 75, "zero-point_change_eV": 0.02, "prefactor_THz": {"100 °C": 0.41, "250 °C": 0.47, "400 °C": 0.49}}], "rates": {"100 °C": {"prefactor_THz": 0.43, "log10_of_the_rate_per_second": {"r²SCAN": -3.2, "HSE06": -0.9, "DD-PBE0": -0.9, "HISS": -0.7, "HSE06, relaxed": -0.8}, "range_in_decades": 2.6}, "250 °C": {"prefactor_THz": 0.52, "log10_of_the_rate_per_second": {"r²SCAN": 1.0, "HSE06": 2.7, "DD-PBE0": 2.7, "HISS": 2.9, "HSE06, relaxed": 2.8}, "range_in_decades": 1.8}, "400 °C": {"prefactor_THz": 0.56, "log10_of_the_rate_per_second": {"r²SCAN": 3.4, "HSE06": 4.7, "DD-PBE0": 4.7, "HISS": 4.8, "HSE06, relaxed": 4.7}, "range_in_decades": 1.4}}, "notes": ["In HISS there is little or no barrier back, so the end wouldn't last.", "Its rates count the other saddle given too, while the barrier and the prefactor beside them are those of r²SCAN's highest alone. A height over it is from single points at both saddles, as the search left them, with spin tested only at a narrow gap. Relaxed HSE06 takes HSE06's."]}], "barriers_of_the_other_hops_that_were_found,_in_r²SCAN_at_the_lower_cutoff_eV": [1.26, 1.42, 2.39, 2.42], "notes": ["r²SCAN's search also met a minimum 0.49 eV under the start, with the defect 3.1 Å away and 1 of the atoms moved by over 0.5 Å."]}], "note_on_the_runs": "A run of rough relaxations has up to four, with the time of all and the steps of the longest.", "run_times": ["rough r²SCAN relaxations of a search, in our DFT code, 6 runs (175 atoms): 136 to 958 s each on 4 vCPUs (AMD EPYC, AMD EPYC 9755).", "rough r²SCAN bands, with their saddles and descents, in our DFT code, 24 runs (175 atoms): 233 to 5,624 s each on 4 vCPUs (AMD EPYC, AMD EPYC 9755, Intel Xeon).", "r²SCAN saddle search and single point, in our DFT code, 2 runs (175 atoms): 482 to 685 s each on 8 vCPUs (Intel Xeon).", "single points in HSE06, DD-PBE0, HISS, with the search for lower states, in our DFT code, 4 runs (175 atoms): 40 to 55 s each on one H100.", "HSE06 saddle search and single point, in our DFT code, 2 runs (175 atoms): 36 to 47 s each on one H100.", "r²SCAN relaxation and single point, in our DFT code, 2 runs (175 atoms): 356 to 578 s each on 8 vCPUs (Intel Xeon).", "HSE06 relaxation and single point, in our DFT code, 2 runs (175 atoms): 24 to 29 s each on one H100.", "the whole cell's rough r²SCAN force constants, by finite differences, in our DFT code, 4 runs (175 atoms): 226 to 241 s each on one H100.", "single points in r²SCAN, HSE06, DD-PBE0, HISS, with the search for lower states, in our DFT code, 2 runs (175 atoms): 43 to 58 s each on one H100."]}